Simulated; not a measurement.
{"subject": "Segregation of F to the Σ7 (321)[-111] symmetric tilt boundary of Cu (fcc)", "series": ["Guests at the Σ7 (321)[-111] symmetric tilt boundary of Cu (fcc), in which the guest changes", "F at the grain boundaries of Cu (fcc), in which the boundary changes", "F at the Σ7 (321)[-111] symmetric tilt boundary of fcc metals, in which the host changes"], "method": "Plane-wave PAW r²SCAN, at a cutoff of 570 eV, with no spin–orbit coupling, zero-point energy or entropy. The periodic cell has 200 sites and one guest for every 0.96 nm² of the boundary, 9.1 Å from its images. Its size is fixed, and its second boundary, whose atoms are held, is 12.2 Å away. The learned potential PET-MAD proposed forms at the boundary from 78 starts. r²SCAN relaxed 7 of those forms, mostly the likeliest to be lowest. The perfect crystal, in a cell of 108 sites, was searched likewise. The starts had the guest both on sites and in holes, and an atom that it replaces goes to the perfect crystal. A guest beside a vacancy wasn't tried, and a large one may lie lower there. Relaxations ran to 0.015 eV/Å, looser than the program's default, on 4 k-points with a Gaussian smearing of 0.25 eV. Each energy is a single point on 26 k-points, at a smearing of 0.15 eV, with a search for lower electronic states, extrapolated to no smearing. In those the program solves a few k-points and interpolates to the rest, which isn't its default, and the search's trials take a coarser mesh. The other cells' meshes are about as dense. The other methods are such single points on r²SCAN's lowest structures, scaled to their own volume of Cu: PBEsol (510 eV, lengths × 0.9964) and RPBE (510 eV, lengths × 1.0269). Neighbours are an element's atoms up to 1.25 times as far as its nearest. A segregation energy is a form's energy less that of the guest's lowest form in the perfect crystal, so a negative one means that the boundary binds it. Whether the guest would dissolve or precipitate isn't tested.", "known_errors": "In our tests on 14 cases in metals, twice the area moved the lowest segregation energy by 0.04 eV on average (6% of the mean size, and at most 0.20 eV), and the change in the work of separation by 0.05 eV on average (5% of the mean size, and at most 0.39 eV). Harder searches on other potentials found a form over 0.05 eV lower, in the bulk or at the boundary, in none of 40 random cases, and on the faces in 1 of 40.", "lab_check": "This sort missed its lab check, of segregation energies in metals. Differences between guests' enthalpies in one metal were off by 0.43 eV, or 139% of their measured size. The median of three of our higher-energy boundaries stood for a polycrystal. Ours is the lowest site's energy at 0 K, while a measurement is made hot, and averages over many sites.", "clean_boundary": {"method": "r²SCAN", "crystal": "fcc", "sigma": 7, "disorientation_deg": 38.21, "energy_J_m2": 0.951, "excess_volume_A": 0.25, "work_of_separation_J_m2": 2.79, "roomiest_hole_radius_A": 1.97, "roomiest_hole_radius_in_the_bulk_A": 1.79, "repeat_in_coincidence_cells": 1, "found_by": "A search of 1,609 trials on interatomic potentials, ranked by the learned PET-MAD, varied the grains' slide, the boundary's number of atoms and its repeat, at the crystal's composition. r²SCAN relaxed the lowest candidates, and this is the lowest of those that ended soundly, or the simplest that ties with it."}, "in_the_perfect_crystal": [{"form": "in place of Cu", "r²SCAN": {"site_without_the_guest": {"neighbours": "12 Cu at a mean 2.53 Å", "Voronoi_volume_A3": 11.4}, "guest_off_that_site_A": 0.41, "guest_to_neighbours_A": {"Cu": [2.27, 2.3, 2.31, 2.34, 2.56, 2.56, 2.62, 2.62, 2.81, 2.83, 2.84]}, "guest_Voronoi_volume_A3": 11.7, "largest_move_of_the_host_A": 0.05, "guest_Bader_charge_e": -0.75}}, {"form": "interstitial", "r²SCAN": {"nearest_site_of_the_clean_cell_A": 1.54, "guest_to_neighbours_A": {"Cu": [1.92, 1.92, 1.93, 1.93]}, "guest_Voronoi_volume_A3": 9.8, "largest_move_of_the_host_A": 0.38, "guest_Bader_charge_e": -0.76, "above_the_lowest_eV": 0.9}}], "at_the_boundary": [{"form": "in place of Cu, 0.4 Å from the plane (the tightest site)", "such_places_per_nm2": 4.18, "r²SCAN": {"site_without_the_guest": {"neighbours": "10 Cu at a mean 2.47 Å", "Voronoi_volume_A3": 11.3}, "guest_off_that_site_A": 0.64, "guest_to_neighbours_A": {"Cu": [2.1, 2.11, 2.13, 2.24, 2.52]}, "guest_Voronoi_volume_A3": 11.5, "largest_move_of_the_host_A": 0.21, "guest_Bader_charge_e": -0.77, "segregation_energy_eV": -1.05}}, {"form": "in place of Cu, 0.7 Å from the plane", "such_places_per_nm2": 4.18, "r²SCAN": {"site_without_the_guest": {"neighbours": "11 Cu at a mean 2.56 Å", "Voronoi_volume_A3": 12.2}, "guest_off_that_site_A": 0.84, "guest_to_neighbours_A": {"Cu": [2.13, 2.17, 2.22, 2.34, 2.37]}, "guest_Voronoi_volume_A3": 12.4, "largest_move_of_the_host_A": 0.32, "guest_Bader_charge_e": -0.76, "segregation_energy_eV": -0.9}}, {"form": "interstitial, 1.5 Å from the plane", "such_places_per_nm2": 4.18, "r²SCAN": {"nearest_site_of_the_clean_cell_A": 0.84, "guest_to_neighbours_A": {"Cu": [2.01, 2.06, 2.17, 2.3, 2.37]}, "guest_Voronoi_volume_A3": 11.1, "largest_move_of_the_host_A": 1.18, "guest_Bader_charge_e": -0.77, "segregation_energy_eV": -0.8}}, {"form": "interstitial, 0.6 Å from the plane", "such_places_per_nm2": 4.18, "r²SCAN": {"nearest_site_of_the_clean_cell_A": 1.47, "guest_to_neighbours_A": {"Cu": [2.0, 2.04, 2.19, 2.29, 2.29]}, "guest_Voronoi_volume_A3": 10.8, "largest_move_of_the_host_A": 0.55, "guest_Bader_charge_e": -0.77, "segregation_energy_eV": -0.77}}, {"form": "in place of Cu, 1.4 Å from the plane", "such_places_per_nm2": 4.18, "r²SCAN": {"site_without_the_guest": {"neighbours": "11 Cu at a mean 2.50 Å", "Voronoi_volume_A3": 11.5}, "guest_off_that_site_A": 0.63, "guest_to_neighbours_A": {"Cu": [2.06, 2.17, 2.18, 2.4, 2.51, 2.56]}, "guest_Voronoi_volume_A3": 11.6, "largest_move_of_the_host_A": 0.23, "guest_Bader_charge_e": -0.77, "segregation_energy_eV": -0.76}}, {"form": "interstitial, 0.8 Å from the plane", "such_places_per_nm2": 4.18, "r²SCAN": {"nearest_site_of_the_clean_cell_A": 1.49, "guest_to_neighbours_A": {"Cu": [2.01, 2.03, 2.1, 2.13]}, "guest_Voronoi_volume_A3": 11.2, "largest_move_of_the_host_A": 1.07, "guest_Bader_charge_e": -0.77, "segregation_energy_eV": -0.69}}, {"form": "in place of Cu, 0.6 Å from the plane (the roomiest site)", "such_places_per_nm2": 4.18, "r²SCAN": {"site_without_the_guest": {"neighbours": "12 Cu at a mean 2.64 Å", "Voronoi_volume_A3": 13.2}, "guest_off_that_site_A": 0.81, "guest_to_neighbours_A": {"Cu": [2.14, 2.17, 2.2, 2.25, 2.28]}, "guest_Voronoi_volume_A3": 12.0, "largest_move_of_the_host_A": 0.96, "guest_Bader_charge_e": -0.77, "segregation_energy_eV": -0.61}}], "lowest_form": {"segregation_energy_eV": {"r²SCAN": -1.05, "PBEsol": -1.0, "RPBE": -0.88}, "agreement": "The methods agree on the sign. In r²SCAN, PBEsol and RPBE the boundary binds the guest. They span 0.17 eV, or 16% of the largest."}, "cohesion": {"method": "The cell is parted at the weakest cut that was found for the clean boundary (others may be as weak) by 13 Å of vacuum, with a dipole correction, and relaxed. The change in the work of separation is the guest's energy on the faces less that in its lowest form at the boundary (Rice and Wang's measure), so a positive one strengthens it and a negative one embrittles it. This is ideal brittle parting, with no plasticity, and it matters only as far as the guest gathers there. r²SCAN relaxed 5 of the potential's forms on the faces.", "lab_check": "This sort passed its lab check, of the sign of a guest's effect on cohesion in metals. Most of those measurements are loose, and the size of the change is unchecked.", "with_the_guest_in_its_lowest_form_on_or_just_under_either_face": {"form": "added, 1.3 Å beyond the outermost plane of a face", "r²SCAN": {"guest_to_neighbours_A": {"Cu": [1.92, 1.96]}, "largest_move_of_the_host_A": 0.13, "guest_Bader_charge_e": -0.72, "change_in_work_function_eV": 0.4, "segregation_energy_eV": -2.75}, "change_in_work_of_separation_eV_per_guest": {"r²SCAN": -1.7, "PBEsol": -1.83, "RPBE": -1.7}, "at_this_coverage": {"r²SCAN": {"J_m2": -0.28, "percent_of_the_clean_work": -10.2}}, "agreement": "The methods agree on the sign. In r²SCAN, PBEsol and RPBE it lowers the work of separation of the boundary. They span 0.13 eV, or 7% of the largest."}, "with_the_guest_left_where_that_cut_finds_it": {"form": "1.3 Å beyond the outermost plane of a face, with one Cu site left empty on the other face", "r²SCAN": {"site_without_the_guest": {"neighbours": "6 Cu at a mean 2.45 Å"}, "guest_to_neighbours_A": {"Cu": [1.92, 1.97]}, "largest_move_of_the_host_A": 0.11, "guest_Bader_charge_e": -0.72, "change_in_work_function_eV": 0.43, "segregation_energy_eV": -2.68}, "change_in_work_of_separation_eV_per_guest": {"r²SCAN": -1.62, "PBEsol": -1.76, "RPBE": -1.64}, "at_this_coverage": {"r²SCAN": {"J_m2": -0.27, "percent_of_the_clean_work": -9.7}}, "agreement": "The methods agree on the sign. In r²SCAN, PBEsol and RPBE it lowers the work of this parting, which isn't the easiest. They span 0.14 eV, or 8% of the largest."}}, "structure": {"about": "The lowest form at the boundary, relaxed in r²SCAN, in Å, from the guest outwards. The boundary is normal to z.", "cell": [[8.258, -3.862, 0.0], [8.258, 7.724, 0.0], [0.0, 0.0, 24.392]], "atoms": "F 0.00 0.00 0.00; Cu -0.77 0.30 1.93; Cu 1.93 0.71 -0.44; Cu -0.50 2.06 -0.18; Cu -0.44 0.29 -2.18; Cu 1.62 -1.93 -0.13; Cu -0.74 -2.22 1.23; Cu -0.44 -2.23 -1.60; Cu 1.34 -1.04 2.34; Cu -2.52 -0.84 -1.29; Cu -2.82 -0.88 1.04; Cu 1.63 -1.06 -2.60; Cu 1.29 1.39 2.86; Cu -2.51 1.62 -1.71; Cu 1.42 3.01 1.03; Cu -2.82 1.54 1.39; Cu -0.78 2.83 2.22; Cu 1.62 3.06 -1.32; Cu 3.47 -0.85 1.04; Cu 1.64 1.37 -3.09; Cu -0.44 2.79 -2.60; Cu 3.37 1.56 1.46; Cu 3.68 -0.84 -1.32; Cu -2.41 -3.22 -0.42; Cu -0.75 -1.36 3.74; Cu 1.27 -3.44 2.03; Cu -2.50 3.37 -0.06; Cu -0.40 -1.37 -4.04; Cu -2.84 0.01 3.35; Cu -2.48 0.00 -3.62; Cu 3.74 1.63 -1.74; Cu 1.65 -3.49 -2.23; Cu -0.77 1.15 4.25; Cu -4.43 0.63 -0.42; Cu -0.32 4.52 -0.44; Cu -2.46 -2.48 -3.09; Cu -2.82 -2.46 2.83; Cu -0.41 1.12 -4.54; Cu 3.35 0.02 3.39; Cu -0.67 -4.68 1.03; Cu -0.44 -4.68 -1.32; Cu 1.28 -0.24 4.77; Cu 3.72 3.32 -0.05; Cu -4.64 -1.96 -0.16; Cu 3.37 -2.46 2.87; Cu -0.80 -3.82 3.34; Cu 3.71 0.01 -3.66; Cu 1.29 -2.70 4.33; Cu 1.27 3.88 3.36; Cu -0.42 -3.84 -3.64; Cu 1.65 -0.26 -5.03; Cu -2.83 2.50 3.78; Cu -4.58 -1.04 -2.58; Cu -2.48 2.49 -4.09; Cu -4.95 -1.01 2.24; Cu 1.64 3.87 -3.65; Cu 1.66 -2.72 -4.58; Cu 3.36 2.51 3.80; Cu -4.54 1.38 -3.13; Cu 5.43 0.38 2.04; Cu 1.29 2.23 5.25; Cu -0.79 3.62 4.73; Cu 5.73 1.94 -0.16; Cu 3.71 2.50 -4.09; Cu -0.41 5.25 -3.12; Cu -4.54 -3.52 -2.24; Cu 1.66 2.21 -5.51; Cu -2.83 -1.62 5.23; Cu -0.42 3.60 -5.03; Cu 5.80 0.34 -2.25; Cu -0.77 -0.51 6.16; Cu -2.46 -1.65 -5.50; Cu -4.90 -3.47 2.03; Cu -2.84 0.86 5.72; Cu 3.36 -1.63 5.26; Cu -0.40 -0.53 -6.45; Cu -0.78 -2.99 5.72; Cu 5.41 2.85 2.22; Cu -2.47 0.84 -6.01; Cu -6.60 -0.50 -0.05; Cu 3.35 0.87 5.74; Cu -0.40 -3.01 -6.01; Cu -4.53 -0.25 -5.03; Cu -4.90 -0.24 4.74; Cu 3.73 -1.65 -5.53; Cu -2.85 -4.09 4.73; Cu 5.76 2.81 -2.60; Cu -2.47 -4.11 -5.02; Cu -4.53 -2.71 -4.56; Cu -0.78 1.98 6.65; Cu 5.42 1.18 4.32; Cu -4.90 -2.69 4.31; Cu 1.28 -1.88 6.69; Cu 3.72 0.85 -6.02; Cu -6.62 -2.23 -1.71; Cu -0.40 1.95 -6.93; Cu 1.29 0.59 7.17; Cu 1.66 -1.91 -6.95; Cu 5.78 1.14 -4.58; Cu -6.97 -2.31 1.40; Cu 1.29 4.73 5.72; Cu 1.68 0.57 -7.45; Cu -2.46 3.33 -6.47; Cu 1.29 -4.38 6.18; Cu 3.35 3.35 6.18; Cu -0.40 -5.51 -5.51; Cu 1.66 4.71 -6.01; Cu -6.60 -1.36 -4.08; Cu -6.97 -1.35 3.78; Cu 7.48 1.42 2.85; Cu -2.84 -0.80 7.62; Cu 3.73 3.33 -6.46; Cu 5.42 -0.51 6.18; Cu -2.45 -0.84 -7.88; Cu 1.28 3.06 7.62; Cu -2.84 -3.27 7.16; Cu 3.35 -0.80 7.63; Cu -0.78 -2.16 8.11; Cu -0.77 4.45 7.15; Cu -4.91 -1.88 6.67; Cu -4.53 -1.90 -6.94; Cu -2.45 -3.29 -7.45; Cu -0.78 0.33 8.54; Cu 1.67 3.02 -7.88; Cu -0.38 4.43 -7.45; Cu -4.90 0.59 7.16; Cu -0.40 -2.18 -8.42; Cu -4.51 0.57 -7.46; Cu -2.85 1.70 8.11; Cu 3.74 -0.84 -7.89; Cu 5.41 1.99 6.68; Cu -0.37 0.32 -8.82; Cu -2.47 1.68 -8.42; Cu 3.35 1.71 8.12; Cu -0.78 -4.66 7.62; Cu -0.39 -4.70 -7.88; Cu 1.28 -1.04 9.08; Cu -6.59 -0.53 -6.47; Cu 5.79 1.96 -6.94; Cu 1.29 -3.53 8.55; Cu 3.72 1.69 -8.42; Cu 7.49 2.24 5.24; Cu -0.79 2.82 9.06; Cu 1.68 -1.08 -9.34; Cu 1.70 -3.54 -8.83; Cu -0.38 2.78 -9.33; Cu 1.30 1.39 9.61; Cu 3.35 4.19 8.55; Cu 5.42 0.33 8.55; Cu 1.68 1.32 -10.00; Cu -2.83 -2.47 9.61; Cu -2.86 0.00 9.96; Cu -4.91 -1.04 9.07; Cu -4.51 -1.08 -9.33; Cu -2.45 -0.06 -10.17; Cu 3.37 -2.47 9.61; Cu 3.33 0.00 9.96; Cu -4.50 -3.54 -8.83; Cu 5.83 0.32 -8.83; Cu -0.78 -1.27 10.49; Cu -2.45 -2.54 -10.00; Cu -0.80 -3.86 9.96; Cu 1.27 3.86 9.96; Cu 3.74 -0.06 -10.17; Cu -0.39 -1.21 -10.79; Cu -0.38 -3.92 -10.17; Cu -6.60 -2.18 -8.42; Cu -6.98 -2.16 8.12; Cu 5.41 2.82 9.07; Cu -0.78 1.18 10.88; Cu 1.68 3.80 -10.17; Cu -4.51 1.32 -10.00; Cu -2.84 2.59 10.49; Cu -0.52 1.19 -11.17; Cu -0.38 5.18 -10.00; Cu 1.29 -2.68 10.88; Cu 3.35 2.60 10.49; Cu 5.81 2.78 -9.33; Cu -2.45 2.65 -10.79; Cu 1.55 -2.67 -11.17; Cu 3.74 2.65 -10.79; Cu 1.17 -0.29 11.75; Cu 5.41 1.18 10.88; Cu -4.91 -2.69 10.88; Cu 7.50 1.39 9.61; Cu -0.89 3.57 11.75; Cu 1.33 2.29 12.03; Cu -4.65 -2.67 -11.17; Cu -2.80 -1.57 12.03; Cu -2.88 0.86 12.15; Cu -0.82 -3.00 12.15; Cu 5.67 1.19 -11.17; Cu 3.39 -1.57 12.03; Cu 3.31 0.86 12.15; Cu -6.97 -1.27 10.49; Cu -6.58 -1.21 -10.79; Cu -5.02 -0.29 11.75; Cu -2.96 -4.15 11.75; Cu 1.25 4.73 12.15; Cu -0.74 -5.44 12.03"}, "run_times": ["relaxations with the learned potential PET-MAD, which propose the guest's sites, 4 runs (108 to 200 atoms): 140 to 791 s each on 16 vCPUs (AMD EPYC, Intel Xeon).", "r²SCAN relaxation, 5 runs (108 to 109 atoms): 110 to 409 s each on 8 vCPUs (AMD EPYC).", "r²SCAN single point, with a search for lower electronic states, in the DFT code, 13 runs (108 to 201 atoms): 37 to 155 s each on one H100.", "r²SCAN single point, with a search for lower electronic states, in the DFT code (109 atoms): 39 s on one H200.", "PBEsol stresses of the perfect crystal, for its lattice, in the DFT code (1 atoms): 4 s on 16 vCPUs (AMD EPYC).", "PBEsol single point, with a search for lower electronic states, in the DFT code, 7 runs (108 to 201 atoms): 25 to 57 s each on one H100.", "RPBE stresses of the perfect crystal, for its lattice, in the DFT code (1 atoms): 5 s on 16 vCPUs (AMD EPYC).", "RPBE single point, with a search for lower electronic states, in the DFT code, 7 runs (108 to 201 atoms): 25 to 83 s each on one H100.", "r²SCAN relaxation, 12 runs (200 to 201 atoms): 221 to 1,438 s each on 16 vCPUs (AMD EPYC, AMD EPYC 9755, Intel Xeon, Intel Xeon 6975P-C, Intel Xeon Platinum 8375C).", "r²SCAN single point, with a search for lower electronic states, in the DFT code (200 atoms): 2,575 s on 32 vCPUs (AMD EPYC).", "r²SCAN relaxation, 10 runs (200 to 201 atoms): 16 to 50 s each on one H100."]}